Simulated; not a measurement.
{"series": "Responses to fields and strains: ZnS with 2 X on cation sites, in a cell of 48 formula units, stress-free", "what_changes": "the element X", "about": "These values are gathered from the members' own records, and the series may have further members that aren't given here. A pair of members is compared in the methods that have both. The methods disagree on it if two put it in opposite orders, each by more than any stated margin, and it's otherwise too close to tell if one is within that margin. Signs are counted likewise. A percentage is null where the mean size is within the margin. Agreement between methods doesn't show that they're right.", "quantities": [{"quantity": "the wurtzite phase's static permittivity along c", "methods_and_checks": ["DFT, for one domain at 0 K, from structures that the learned potential PET-MAD proposed. Each functional has its own relaxations. This quantity wasn't checked against measurements in BeO or ZnS."], "members": [{"member": "Mg", "r²SCAN+rVV10": 8.55, "r²SCAN": 8.67, "PBEsol": 9.12, "LDA": 8.91, "HSE06": 8.54}, {"member": "Ca", "r²SCAN+rVV10": 8.73, "r²SCAN": 8.83, "PBEsol": 9.28, "LDA": 9.08, "HSE06": 8.67}, {"member": "Cd", "r²SCAN+rVV10": 8.68, "r²SCAN": 8.81, "PBEsol": 9.26, "LDA": 9.04, "HSE06": 8.66}], "agreement": {"margin": 0.05, "all methods": {"on_each_member's_sign": {"agree": 3, "disagree": 0}, "on_each_pair's_order": {"agree": 2, "disagree": 0, "too_close_to_tell": 1}}, "r²SCAN against r²SCAN+rVV10": {"on_each_member's_sign": {"agree": 3, "disagree": 0}, "on_each_pair's_order": {"agree": 2, "disagree": 0, "too_close_to_tell": 1}, "mean_difference": 0.117, "mean_absolute_difference_as_percent_of_the_mean_size": 1.3, "mean_absolute_difference_in_changes_between_members_as_percent_of_their_mean_size": 16.7}, "PBEsol against r²SCAN+rVV10": {"on_each_member's_sign": {"agree": 3, "disagree": 0}, "on_each_pair's_order": {"agree": 2, "disagree": 0, "too_close_to_tell": 1}, "mean_difference": 0.567, "mean_absolute_difference_as_percent_of_the_mean_size": 6.5, "mean_absolute_difference_in_changes_between_members_as_percent_of_their_mean_size": 16.7}, "LDA against r²SCAN+rVV10": {"on_each_member's_sign": {"agree": 3, "disagree": 0}, "on_each_pair's_order": {"agree": 2, "disagree": 0, "too_close_to_tell": 1}, "mean_difference": 0.357, "mean_absolute_difference_as_percent_of_the_mean_size": 4.1, "mean_absolute_difference_in_changes_between_members_as_percent_of_their_mean_size": 5.6}, "HSE06 against r²SCAN+rVV10": {"on_each_member's_sign": {"agree": 3, "disagree": 0}, "on_each_pair's_order": {"agree": 2, "disagree": 0, "too_close_to_tell": 1}, "mean_difference": -0.03, "mean_absolute_difference_as_percent_of_the_mean_size": 0.3, "mean_absolute_difference_in_changes_between_members_as_percent_of_their_mean_size": 27.8}}}, {"quantity": "the wurtzite phase's e33, in C/m²", "methods_and_checks": ["DFT, for one domain at 0 K, from structures that the learned potential PET-MAD proposed. Each functional has its own relaxations. This quantity wasn't checked against measurements in BeO or ZnS."], "members": [{"member": "Mg", "r²SCAN+rVV10": 0.23, "r²SCAN": 0.18, "PBEsol": 0.19, "LDA": 0.22, "HSE06": 0.18}, {"member": "Ca", "r²SCAN+rVV10": 0.34, "r²SCAN": 0.27, "PBEsol": 0.28, "LDA": 0.32, "HSE06": 0.25}, {"member": "Cd", "r²SCAN+rVV10": 0.23, "r²SCAN": 0.18, "PBEsol": 0.18, "LDA": 0.21, "HSE06": 0.17}], "agreement": {"margin": 0.015, "all methods": {"on_each_member's_sign": {"agree": 3, "disagree": 0}, "on_each_pair's_order": {"agree": 2, "disagree": 0, "too_close_to_tell": 1}}, "r²SCAN against r²SCAN+rVV10": {"on_each_member's_sign": {"agree": 3, "disagree": 0}, "on_each_pair's_order": {"agree": 2, "disagree": 0, "too_close_to_tell": 1}, "mean_difference": -0.0567, "mean_absolute_difference_as_percent_of_the_mean_size": 21.3, "mean_absolute_difference_in_changes_between_members_as_percent_of_their_mean_size": 18.2}, "PBEsol against r²SCAN+rVV10": {"on_each_member's_sign": {"agree": 3, "disagree": 0}, "on_each_pair's_order": {"agree": 2, "disagree": 0, "too_close_to_tell": 1}, "mean_difference": -0.05, "mean_absolute_difference_as_percent_of_the_mean_size": 18.8, "mean_absolute_difference_in_changes_between_members_as_percent_of_their_mean_size": 18.2}, "LDA against r²SCAN+rVV10": {"on_each_member's_sign": {"agree": 3, "disagree": 0}, "on_each_pair's_order": {"agree": 2, "disagree": 0, "too_close_to_tell": 1}, "mean_difference": -0.0167, "mean_absolute_difference_as_percent_of_the_mean_size": 6.3, "mean_absolute_difference_in_changes_between_members_as_percent_of_their_mean_size": 9.1}, "HSE06 against r²SCAN+rVV10": {"on_each_member's_sign": {"agree": 3, "disagree": 0}, "on_each_pair's_order": {"agree": 2, "disagree": 0, "too_close_to_tell": 1}, "mean_difference": -0.0667, "mean_absolute_difference_as_percent_of_the_mean_size": 25.0, "mean_absolute_difference_in_changes_between_members_as_percent_of_their_mean_size": 36.4}}}, {"quantity": "the wurtzite phase's d33 with its plane clamped, in pm/V", "methods_and_checks": ["DFT, for one domain at 0 K, from structures that the learned potential PET-MAD proposed. Each functional has its own relaxations. This quantity wasn't checked against measurements in BeO or ZnS."], "members": [{"member": "Mg", "r²SCAN+rVV10": 1.52, "r²SCAN": 1.24, "PBEsol": 1.33, "LDA": 1.36, "HSE06": 1.26}, {"member": "Ca", "r²SCAN+rVV10": 2.48, "r²SCAN": 2.05, "PBEsol": 2.13, "LDA": 2.24, "HSE06": 1.92}, {"member": "Cd", "r²SCAN+rVV10": 1.49, "r²SCAN": 1.2, "PBEsol": 1.25, "LDA": 1.29, "HSE06": 1.2}], "agreement": {"margin": 0.05, "all methods": {"on_each_member's_sign": {"agree": 3, "disagree": 0}, "on_each_pair's_order": {"agree": 2, "disagree": 0, "too_close_to_tell": 1}}, "r²SCAN against r²SCAN+rVV10": {"on_each_member's_sign": {"agree": 3, "disagree": 0}, "on_each_pair's_order": {"agree": 2, "disagree": 0, "too_close_to_tell": 1}, "mean_difference": -0.333, "mean_absolute_difference_as_percent_of_the_mean_size": 18.2, "mean_absolute_difference_in_changes_between_members_as_percent_of_their_mean_size": 15.2}, "PBEsol against r²SCAN+rVV10": {"on_each_member's_sign": {"agree": 3, "disagree": 0}, "on_each_pair's_order": {"agree": 2, "disagree": 0, "too_close_to_tell": 1}, "mean_difference": -0.26, "mean_absolute_difference_as_percent_of_the_mean_size": 14.2, "mean_absolute_difference_in_changes_between_members_as_percent_of_their_mean_size": 16.2}, "LDA against r²SCAN+rVV10": {"on_each_member's_sign": {"agree": 3, "disagree": 0}, "on_each_pair's_order": {"agree": 2, "disagree": 0, "too_close_to_tell": 1}, "mean_difference": -0.2, "mean_absolute_difference_as_percent_of_the_mean_size": 10.9, "mean_absolute_difference_in_changes_between_members_as_percent_of_their_mean_size": 8.1}, "HSE06 against r²SCAN+rVV10": {"on_each_member's_sign": {"agree": 3, "disagree": 0}, "on_each_pair's_order": {"agree": 2, "disagree": 0, "too_close_to_tell": 1}, "mean_difference": -0.37, "mean_absolute_difference_as_percent_of_the_mean_size": 20.2, "mean_absolute_difference_in_changes_between_members_as_percent_of_their_mean_size": 30.3}}}, {"quantity": "the wurtzite phase's thickness coupling kt², in %", "methods_and_checks": ["DFT, for one domain at 0 K, from structures that the learned potential PET-MAD proposed. Each functional has its own relaxations. This quantity wasn't checked against measurements in BeO or ZnS."], "members": [{"member": "Mg", "r²SCAN+rVV10": 0.5, "r²SCAN": 0.3, "PBEsol": 0.3, "LDA": 0.4, "HSE06": 0.3}, {"member": "Ca", "r²SCAN+rVV10": 1.1, "r²SCAN": 0.7, "PBEsol": 0.7, "LDA": 0.9, "HSE06": 0.6}, {"member": "Cd", "r²SCAN+rVV10": 0.4, "r²SCAN": 0.3, "PBEsol": 0.3, "LDA": 0.3, "HSE06": 0.3}], "agreement": {"margin": 0.15, "all methods": {"on_each_member's_sign": {"agree": 3, "disagree": 0}, "on_each_pair's_order": {"agree": 2, "disagree": 0, "too_close_to_tell": 1}}, "r²SCAN against r²SCAN+rVV10": {"on_each_member's_sign": {"agree": 3, "disagree": 0}, "on_each_pair's_order": {"agree": 2, "disagree": 0, "too_close_to_tell": 1}, "mean_difference": -0.233, "mean_absolute_difference_as_percent_of_the_mean_size": 35.0, "mean_absolute_difference_in_changes_between_members_as_percent_of_their_mean_size": 42.9}, "PBEsol against r²SCAN+rVV10": {"on_each_member's_sign": {"agree": 3, "disagree": 0}, "on_each_pair's_order": {"agree": 2, "disagree": 0, "too_close_to_tell": 1}, "mean_difference": -0.233, "mean_absolute_difference_as_percent_of_the_mean_size": 35.0, "mean_absolute_difference_in_changes_between_members_as_percent_of_their_mean_size": 42.9}, "LDA against r²SCAN+rVV10": {"on_each_member's_sign": {"agree": 3, "disagree": 0}, "on_each_pair's_order": {"agree": 2, "disagree": 0, "too_close_to_tell": 1}, "mean_difference": -0.133, "mean_absolute_difference_as_percent_of_the_mean_size": 20.0, "mean_absolute_difference_in_changes_between_members_as_percent_of_their_mean_size": 14.3}, "HSE06 against r²SCAN+rVV10": {"on_each_member's_sign": {"agree": 3, "disagree": 0}, "on_each_pair's_order": {"agree": 2, "disagree": 0, "too_close_to_tell": 1}, "mean_difference": -0.267, "mean_absolute_difference_as_percent_of_the_mean_size": 40.0, "mean_absolute_difference_in_changes_between_members_as_percent_of_their_mean_size": 57.1}}}, {"quantity": "the wurtzite phase's C33, in GPa", "methods_and_checks": ["DFT, for one domain at 0 K, from structures that the learned potential PET-MAD proposed. Each functional has its own relaxations. This quantity wasn't checked against measurements in BeO or ZnS."], "members": [{"member": "Mg", "r²SCAN+rVV10": 152.0, "r²SCAN": 148.0, "PBEsol": 146.0, "LDA": 159.0, "HSE06": 140.0}, {"member": "Ca", "r²SCAN+rVV10": 136.0, "r²SCAN": 134.0, "PBEsol": 132.0, "LDA": 143.0, "HSE06": 129.0}, {"member": "Cd", "r²SCAN+rVV10": 152.0, "r²SCAN": 148.0, "PBEsol": 147.0, "LDA": 161.0, "HSE06": 140.0}], "agreement": {"margin": 1.5, "all methods": {"on_each_member's_sign": {"agree": 3, "disagree": 0}, "on_each_pair's_order": {"agree": 2, "disagree": 0, "too_close_to_tell": 1}}, "r²SCAN against r²SCAN+rVV10": {"on_each_member's_sign": {"agree": 3, "disagree": 0}, "on_each_pair's_order": {"agree": 2, "disagree": 0, "too_close_to_tell": 1}, "mean_difference": -3.33, "mean_absolute_difference_as_percent_of_the_mean_size": 2.3, "mean_absolute_difference_in_changes_between_members_as_percent_of_their_mean_size": 12.5}, "PBEsol against r²SCAN+rVV10": {"on_each_member's_sign": {"agree": 3, "disagree": 0}, "on_each_pair's_order": {"agree": 2, "disagree": 0, "too_close_to_tell": 1}, "mean_difference": -5.0, "mean_absolute_difference_as_percent_of_the_mean_size": 3.4, "mean_absolute_difference_in_changes_between_members_as_percent_of_their_mean_size": 12.5}, "LDA against r²SCAN+rVV10": {"on_each_member's_sign": {"agree": 3, "disagree": 0}, "on_each_pair's_order": {"agree": 2, "disagree": 0, "too_close_to_tell": 1}, "mean_difference": 7.67, "mean_absolute_difference_as_percent_of_the_mean_size": 5.2, "mean_absolute_difference_in_changes_between_members_as_percent_of_their_mean_size": 12.5}, "HSE06 against r²SCAN+rVV10": {"on_each_member's_sign": {"agree": 3, "disagree": 0}, "on_each_pair's_order": {"agree": 2, "disagree": 0, "too_close_to_tell": 1}, "mean_difference": -10.3, "mean_absolute_difference_as_percent_of_the_mean_size": 7.0, "mean_absolute_difference_in_changes_between_members_as_percent_of_their_mean_size": 31.3}}}]}